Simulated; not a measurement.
{"formula": "Ba2GeS3F2", "space_group": "Pnma", "property": "infrared spectrum", "method": {"name": "r²SCAN, from the harmonic vibrations at Γ and the Born charges", "program": "dft", "known_error": "In our tests of r²SCAN on 200 measured infrared and Raman lines of 41 crystals, half of the frequencies were within 1.6% and nine in ten within 7%, soft ones worst, but no intensity was compared with a measurement."}, "notes": ["By symmetry, the optical modes are 13Ag + 11B1g + 13B2g + 11B3g, seen in Raman spectra alone; 12B1u + 10B2u + 12B3u, seen in infrared spectra alone; and 11Au, seen in neither.", "Only a few kinds of bond are examined in naming a mode's motion, so it may also stretch others.", "The lines are at their harmonic, transverse frequencies. Stability away from Γ wasn't calculated. Intensities are areas, averaged over directions and for a mole of the formula as it's written. A relative one has the largest as 100, and is null where symmetry forbids the line. Brackets give the direction of the field that is absorbed. Only the main shares of the kinetic energy are given.", "The remaining notes are on the crystal's structure and ground state.", "The gap in r²SCAN is typically 20 to 30% too narrow, by our tests."], "caution": "Some of these results are doubtful; see the notes after them.", "structure": {"cell": {"a": 6.12, "b": 18.855, "c": 6.389}, "sites": [["Ba", "8d", 0.2467, 0.0786, 0.0035], ["Ge", "4c", 0.3378, 0.25, 0.4035], ["S", "4c", 0.2163, 0.25, 0.0664], ["S", "8d", 0.2451, 0.1458, 0.5197], ["F", "8d", 0.0011, 0.0014, 0.7472]], "relaxed_in": "r²SCAN", "starting_structure": "a guess, made by putting other elements into another crystal's structure, and relaxing or resizing it with learned potentials"}, "values": {"infrared_active_lines": 34, "strongest_line_cm-1": 232, "its_intensity_km_per_mol": 405, "total_intensity_km_per_mol": 2294, "highest_polar_longitudinal_frequency_cm-1": 466, "lines": [{"frequency_cm-1": 34, "symmetry": "Au", "relative_intensity": null, "raman_active": false, "kinetic_energy": "Ba 82%"}, {"frequency_cm-1": 39, "symmetry": "B2u (∥ b)", "relative_intensity": 0, "raman_active": false, "kinetic_energy": "Ba 81%"}, {"frequency_cm-1": 49, "symmetry": "B2g", "relative_intensity": null, "raman_active": true, "kinetic_energy": "S 43%, Ge 40%, Ba 18%"}, {"frequency_cm-1": 52, "symmetry": "Ag", "relative_intensity": null, "raman_active": true, "kinetic_energy": "Ge 39%, S 35%, Ba 25%"}, {"frequency_cm-1": 68, "symmetry": "B3g", "relative_intensity": null, "raman_active": true, "kinetic_energy": "Ba 65%, S 30%"}, {"frequency_cm-1": 71, "symmetry": "B1u (∥ c)", "relative_intensity": 7, "raman_active": false, "kinetic_energy": "Ge 36%, Ba 33%, S 28%"}, {"frequency_cm-1": 74, "symmetry": "B1g", "relative_intensity": null, "raman_active": true, "kinetic_energy": "S 35%, Ge 34%, Ba 31%"}, {"frequency_cm-1": 76, "symmetry": "Au", "relative_intensity": null, "raman_active": false, "kinetic_energy": "Ba 88%"}, {"frequency_cm-1": 77, "symmetry": "B3u (∥ a)", "relative_intensity": 0, "raman_active": false, "kinetic_energy": "Ba 85%"}, {"frequency_cm-1": 79, "symmetry": "B3u (∥ a)", "relative_intensity": 1, "raman_active": false, "kinetic_energy": "Ge 46%, S 25%, Ba 25%"}, {"frequency_cm-1": 80, "symmetry": "B1g", "relative_intensity": null, "raman_active": true, "kinetic_energy": "Ba 84%"}, {"frequency_cm-1": 83, "symmetry": "B3g", "relative_intensity": null, "raman_active": true, "kinetic_energy": "Ba 96%"}, {"frequency_cm-1": 86, "symmetry": "B2g", "relative_intensity": null, "raman_active": true, "kinetic_energy": "Ba 84%"}, {"frequency_cm-1": 87, "symmetry": "Ag", "relative_intensity": null, "raman_active": true, "kinetic_energy": "Ba 73%"}, {"frequency_cm-1": 87, "symmetry": "Au", "relative_intensity": null, "raman_active": false, "kinetic_energy": "Ba 56%, S 32%"}, {"frequency_cm-1": 89, "symmetry": "B1u (∥ c)", "relative_intensity": 0, "raman_active": false, "kinetic_energy": "Ba 88%"}, {"frequency_cm-1": 90, "symmetry": "B1g", "relative_intensity": null, "raman_active": true, "kinetic_energy": "Ba 95%"}, {"frequency_cm-1": 90, "symmetry": "B1u (∥ c)", "relative_intensity": 2, "raman_active": false, "kinetic_energy": "Ba 95%"}, {"frequency_cm-1": 93, "symmetry": "B2g", "relative_intensity": null, "raman_active": true, "kinetic_energy": "Ba 91%"}, {"frequency_cm-1": 93, "symmetry": "Ag", "relative_intensity": null, "raman_active": true, "kinetic_energy": "Ba 73%, Ge 17%"}, {"frequency_cm-1": 97, "symmetry": "B3g", "relative_intensity": null, "raman_active": true, "kinetic_energy": "S 52%, Ba 25%, Ge 23%"}, {"frequency_cm-1": 98, "symmetry": "Au", "relative_intensity": null, "raman_active": false, "kinetic_energy": "Ba 43%, S 39%, Ge 16%"}, {"frequency_cm-1": 104, "symmetry": "B3u (∥ a)", "relative_intensity": 1, "raman_active": false, "kinetic_energy": "S 52%, Ge 41%"}, {"frequency_cm-1": 105, "symmetry": "B2u (∥ b)", "relative_intensity": 21, "raman_active": false, "kinetic_energy": "S 55%, Ba 27%, Ge 19%"}, {"frequency_cm-1": 106, "symmetry": "Ag", "relative_intensity": null, "raman_active": true, "kinetic_energy": "S 42%, Ge 39%, Ba 18%"}, {"frequency_cm-1": 120, "symmetry": "B2g", "relative_intensity": null, "raman_active": true, "kinetic_energy": "Ba 62%, S 29%"}, {"frequency_cm-1": 123, "symmetry": "B1g", "relative_intensity": null, "raman_active": true, "kinetic_energy": "S 81%, Ba 17%"}, {"frequency_cm-1": 126, "symmetry": "B3g", "relative_intensity": null, "raman_active": true, "kinetic_energy": "Ba 82%, S 18%"}, {"frequency_cm-1": 128, "symmetry": "B2u (∥ b)", "relative_intensity": 0, "raman_active": false, "kinetic_energy": "Ba 77%, S 17%"}, {"frequency_cm-1": 131, "symmetry": "B3u (∥ a)", "relative_intensity": 0, "raman_active": false, "kinetic_energy": "Ba 96%"}, {"frequency_cm-1": 135, "symmetry": "Ag", "relative_intensity": null, "raman_active": true, "kinetic_energy": "Ba 99%"}, {"frequency_cm-1": 136, "symmetry": "B2u (∥ b)", "relative_intensity": 0, "raman_active": false, "kinetic_energy": "S 55%, Ba 33%"}, {"frequency_cm-1": 140, "symmetry": "B1u (∥ c)", "relative_intensity": 0, "raman_active": false, "kinetic_energy": "S 53%, Ge 37%"}, {"frequency_cm-1": 146, "symmetry": "Au", "relative_intensity": null, "raman_active": false, "kinetic_energy": "S 75%"}, {"frequency_cm-1": 147, "symmetry": "B2g", "relative_intensity": null, "raman_active": true, "kinetic_energy": "Ba 37%, S 34%, Ge 29%"}, {"frequency_cm-1": 148, "symmetry": "B3g", "relative_intensity": null, "raman_active": true, "kinetic_energy": "S 65%, Ba 19%, Ge 16%"}, {"frequency_cm-1": 152, "symmetry": "B1g", "relative_intensity": null, "raman_active": true, "kinetic_energy": "Ba 56%, S 23%, Ge 21%"}, {"frequency_cm-1": 167, "symmetry": "B2g", "relative_intensity": null, "raman_active": true, "kinetic_energy": "S 82%, Ge 16%"}, {"frequency_cm-1": 167, "symmetry": "B1u (∥ c)", "relative_intensity": 17, "raman_active": false, "kinetic_energy": "S 83%, Ge 15%"}, {"frequency_cm-1": 171, "symmetry": "B2u (∥ b)", "relative_intensity": 1, "raman_active": false, "kinetic_energy": "S 91%"}, {"frequency_cm-1": 172, "symmetry": "B1g", "relative_intensity": null, "raman_active": true, "kinetic_energy": "S 89%"}, {"frequency_cm-1": 176, "symmetry": "Au", "relative_intensity": null, "raman_active": false, "kinetic_energy": "S 73%, Ge 22%"}, {"frequency_cm-1": 177, "symmetry": "B3u (∥ a)", "relative_intensity": 19, "raman_active": false, "kinetic_energy": "S 81%"}, {"frequency_cm-1": 177, "symmetry": "Ag", "relative_intensity": null, "raman_active": true, "kinetic_energy": "S 67%, F 22%"}, {"frequency_cm-1": 178, "symmetry": "B3g", "relative_intensity": null, "raman_active": true, "kinetic_energy": "S 71%, Ge 19%"}, {"frequency_cm-1": 180, "symmetry": "B1g", "relative_intensity": null, "raman_active": true, "kinetic_energy": "F 97%"}, {"frequency_cm-1": 181, "symmetry": "Ag", "relative_intensity": null, "raman_active": true, "kinetic_energy": "F 78%, S 19%"}, {"frequency_cm-1": 184, "symmetry": "B2u (∥ b)", "relative_intensity": 0, "raman_active": false, "kinetic_energy": "F 98%"}, {"frequency_cm-1": 185, "symmetry": "B3u (∥ a)", "relative_intensity": 0, "raman_active": false, "kinetic_energy": "F 79%"}, {"frequency_cm-1": 186, "symmetry": "B3u (∥ a)", "relative_intensity": 11, "raman_active": false, "kinetic_energy": "S 48%, Ge 29%, F 23%"}, {"frequency_cm-1": 187, "symmetry": "Ag", "relative_intensity": null, "raman_active": true, "kinetic_energy": "S 61%, Ge 36%"}, {"frequency_cm-1": 195, "symmetry": "B2u (∥ b)", "relative_intensity": 0, "raman_active": false, "kinetic_energy": "F 86%"}, {"frequency_cm-1": 195, "symmetry": "B3u (∥ a)", "relative_intensity": 97, "raman_active": false, "kinetic_energy": "F 77%"}, {"frequency_cm-1": 200, "symmetry": "B1u (∥ c)", "relative_intensity": 57, "raman_active": false, "kinetic_energy": "F 88%"}, {"frequency_cm-1": 200, "symmetry": "Au", "relative_intensity": null, "raman_active": false, "kinetic_energy": "F 89%"}, {"frequency_cm-1": 204, "symmetry": "B2g", "relative_intensity": null, "raman_active": true, "kinetic_energy": "F 88%"}, {"frequency_cm-1": 205, "symmetry": "B3g", "relative_intensity": null, "raman_active": true, "kinetic_energy": "F 97%"}, {"frequency_cm-1": 207, "symmetry": "Au", "relative_intensity": null, "raman_active": false, "kinetic_energy": "F 94%"}, {"frequency_cm-1": 207, "symmetry": "B1u (∥ c)", "relative_intensity": 13, "raman_active": false, "kinetic_energy": "F 94%"}, {"frequency_cm-1": 208, "symmetry": "B1g", "relative_intensity": null, "raman_active": true, "kinetic_energy": "F 96%"}, {"frequency_cm-1": 208, "symmetry": "Ag", "relative_intensity": null, "raman_active": true, "kinetic_energy": "F 96%"}, {"frequency_cm-1": 210, "symmetry": "B1u (∥ c)", "relative_intensity": 3, "raman_active": false, "kinetic_energy": "S 60%, Ge 34%"}, {"frequency_cm-1": 212, "symmetry": "B2g", "relative_intensity": null, "raman_active": true, "kinetic_energy": "S 54%, Ge 31%"}, {"frequency_cm-1": 229, "symmetry": "Au", "relative_intensity": null, "raman_active": false, "kinetic_energy": "S 94%"}, {"frequency_cm-1": 229, "symmetry": "B3g", "relative_intensity": null, "raman_active": true, "kinetic_energy": "S 93%"}, {"frequency_cm-1": 232, "symmetry": "B1g", "relative_intensity": null, "raman_active": true, "kinetic_energy": "F 98%"}, {"frequency_cm-1": 232, "symmetry": "Ag", "relative_intensity": null, "raman_active": true, "kinetic_energy": "F 98%"}, {"frequency_cm-1": 232, "symmetry": "B2u (∥ b)", "relative_intensity": 100, "raman_active": false, "kinetic_energy": "S 54%, F 27%"}, {"frequency_cm-1": 248, "symmetry": "B3g", "relative_intensity": null, "raman_active": true, "kinetic_energy": "F 98%"}, {"frequency_cm-1": 248, "symmetry": "B2g", "relative_intensity": null, "raman_active": true, "kinetic_energy": "F 98%"}, {"frequency_cm-1": 250, "symmetry": "B1g", "relative_intensity": null, "raman_active": true, "kinetic_energy": "S 91%"}, {"frequency_cm-1": 264, "symmetry": "B2u (∥ b)", "relative_intensity": 68, "raman_active": false, "kinetic_energy": "F 59%, S 38%"}, {"frequency_cm-1": 271, "symmetry": "B2g", "relative_intensity": null, "raman_active": true, "kinetic_energy": "F 93%"}, {"frequency_cm-1": 272, "symmetry": "B3g", "relative_intensity": null, "raman_active": true, "kinetic_energy": "F 94%"}, {"frequency_cm-1": 280, "symmetry": "B1u (∥ c)", "relative_intensity": 2, "raman_active": false, "kinetic_energy": "F 91%"}, {"frequency_cm-1": 280, "symmetry": "Au", "relative_intensity": null, "raman_active": false, "kinetic_energy": "F 95%"}, {"frequency_cm-1": 289, "symmetry": "Ag", "relative_intensity": null, "raman_active": true, "kinetic_energy": "S 78%, Ge 22%", "motion": "stretches Ge–S"}, {"frequency_cm-1": 289, "symmetry": "B3u (∥ a)", "relative_intensity": 33, "raman_active": false, "kinetic_energy": "S 78%, Ge 22%", "motion": "stretches Ge–S"}, {"frequency_cm-1": 312, "symmetry": "B2g", "relative_intensity": null, "raman_active": true, "kinetic_energy": "S 83%, Ge 16%", "motion": "stretches Ge–S"}, {"frequency_cm-1": 313, "symmetry": "B1u (∥ c)", "relative_intensity": 6, "raman_active": false, "kinetic_energy": "S 79%, Ge 16%", "motion": "stretches Ge–S"}, {"frequency_cm-1": 330, "symmetry": "B3u (∥ a)", "relative_intensity": 0, "raman_active": false, "kinetic_energy": "F 86%"}, {"frequency_cm-1": 334, "symmetry": "Ag", "relative_intensity": null, "raman_active": true, "kinetic_energy": "S 87%", "motion": "stretches Ge–S"}, {"frequency_cm-1": 334, "symmetry": "B3u (∥ a)", "relative_intensity": 19, "raman_active": false, "kinetic_energy": "S 87%", "motion": "stretches Ge–S"}, {"frequency_cm-1": 360, "symmetry": "B1u (∥ c)", "relative_intensity": 38, "raman_active": false, "kinetic_energy": "S 63%, Ge 37%", "motion": "stretches Ge–S"}, {"frequency_cm-1": 362, "symmetry": "B2g", "relative_intensity": null, "raman_active": true, "kinetic_energy": "S 61%, Ge 36%", "motion": "stretches Ge–S"}, {"frequency_cm-1": 383, "symmetry": "B2g", "relative_intensity": null, "raman_active": true, "kinetic_energy": "S 95%", "motion": "stretches Ge–S"}, {"frequency_cm-1": 383, "symmetry": "B1u (∥ c)", "relative_intensity": 7, "raman_active": false, "kinetic_energy": "S 95%", "motion": "stretches Ge–S"}, {"frequency_cm-1": 400, "symmetry": "Ag", "relative_intensity": null, "raman_active": true, "kinetic_energy": "S 85%", "motion": "stretches Ge–S"}, {"frequency_cm-1": 400, "symmetry": "B3u (∥ a)", "relative_intensity": 9, "raman_active": false, "kinetic_energy": "S 85%", "motion": "stretches Ge–S"}, {"frequency_cm-1": 431, "symmetry": "Au", "relative_intensity": null, "raman_active": false, "kinetic_energy": "S 63%, Ge 36%", "motion": "stretches Ge–S"}, {"frequency_cm-1": 432, "symmetry": "B3g", "relative_intensity": null, "raman_active": true, "kinetic_energy": "S 63%, Ge 36%", "motion": "stretches Ge–S"}, {"frequency_cm-1": 451, "symmetry": "B2u (∥ b)", "relative_intensity": 31, "raman_active": false, "kinetic_energy": "S 60%, Ge 36%", "motion": "stretches Ge–S"}, {"frequency_cm-1": 466, "symmetry": "B1g", "relative_intensity": null, "raman_active": true, "kinetic_energy": "S 63%, Ge 37%", "motion": "stretches Ge–S"}]}, "ground_state": {"method": "r²SCAN", "program": "dft", "energy_above_hull_meV_per_atom": 0, "magnetic_order": "none"}, "notes_on_the_results": {"notes": ["The second strongest line, at 195 cm⁻¹, is 97% as strong as the strongest, so a small error could make them change places.", "The Born charges, as means over directions and each element's atoms, are 2.82 for Ba, 2.57 for Ge, −1.66 for S and −1.62 for F. A line's dipole needn't follow from the mean Born charges, since their principal values run from 2.07 to 3.19 for Ge, from −2.51 to −1.04 for S and from −2.05 to −1.37 for F."]}, "run_times": {"this_property": ["r²SCAN DFPT Γ-point phonons, permittivity and Born charges with their ground state (32 atoms, 12 k-points, further k-points of its own for the field's response): 2.5 min on 16 vCPUs (Intel Xeon)."]}}